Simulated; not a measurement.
{"material": "Pmmn TaNi₃(001) on Cmcm SnSe(010)", "family": "metals on semiconductors and insulators", "design": {"substrate": "SnSe Cmcm", "film": "TaNi3", "fit": 1}, "method": "One abrupt interface between two stoichiometric slabs in vacuum, at 0 K, with the film strained to the substrate. Indices are on the axes of each space group's standard setting. Each crystal was relaxed beforehand in r²SCAN+rVV10 in VASP. The learned potential PET-MAD ranked its faces and endings, and with D3 chose the arrangement, and but for magnetic metals and some other magnets set the film's thinning and inner displacements and each slab's far face, which DFT holds as they are. r²SCAN+rVV10 in our DFT code (PAW, 480 eV, dipole correction) relaxed up to 6 Å on each side of the interface, and the same atoms of each slab alone, for up to three pairs of endings. The values are those of the pair with the highest work of separation less the cost of its two cuts, which is the potential's less what the bare slabs gain in DFT. Band edges are those of the unstrained bulk crystals in HSE06, plus any spin–orbit shift from r²SCAN in VASP, lined up by the atoms' potentials in each slab's middle, and followed to the interface along any field there.", "check_against_measurements": {"summary": "The barriers were compared with published measurements on 249 pairs, whatever face was measured and with a pair's two barriers related by its measured gap, and were 0.45 eV off for electrons and 0.53 for holes (root mean square), with the largest misses on wide gaps. Their differences between two substrates under one metal beat predicting none, though for electrons only narrowly without the gaps of over 5 eV, but those between two metals on one substrate didn't: they were 0.44 eV off against 0.38, though 70% of those measured at 0.2 eV or more had the right sign. The works were compared with those of 62 pairs, mostly from liquid drops on ceramics or glass and then raised by 28% (the median by which the solid metals' calculated surface energies exceed their liquids' measured surface tensions), and were 0.76 J/m² too high on average, most of all on nitrides, SiC and diamond, and their differences were worse than predicting none (1.04 against 0.54 J/m²). The dipole is unchecked. Where two metals' barriers were calculated to differ by 0.65 eV or more, the measured difference was typically a third of that, so a ranking of metals is the calculation's, and may not hold in real contacts. The 25 electron barriers that were calculated at 0.6 eV or less, with 1.5 eV or more for holes, were 0.5 eV too low on average. About a fifth of the library was added after this comparison: most of its magnets, ordered alloys and semimetals, every crystal of over 24 atoms, and those with Pr, Nd or a noble gas. Eleven electron barriers with those metals, seven of them Cr's, were then 0.77 eV off, or 0.43 without Cr on BN, which was 2.2 eV too low. Three more were stopped unfinished.", "properties": {"electron barrier": {"bar": "missed, with an error in a change of substrate of 0.63 eV, against a bar of 0.40 and 1.31 for predicting no change", "least_change_taken_as_resolved": "0.65 eV"}, "hole barrier": {"bar": "missed, with an error in a change of substrate of 0.80 eV, against a bar of 0.40 and 1.71 for predicting no change", "least_change_taken_as_resolved": "0.8 eV"}}, "failed": {"a barrier's change between two metals on one substrate": "an error of 0.44 eV, against a bar of 0.40 and 0.38 for predicting no change", "work of separation": "an error in a change of 1.04 J/m², against a bar of 0.45 and 0.54 for predicting no change"}}, "known_limit": "Against measurements of liquid metals on crystals with a gap, this method's works of separation did worse than predicting no change. They are those of ideal, clean faces, and can be many times the measured ones, above all on diamond, SiC and nitrides. Our DFT code often warns that a k-mesh, which is shifted off Γ, lacks the crystal's symmetry. For 107 bulk crystals with that warning, the HSE06 gaps were within 0.1 eV of VASP's. Its effect on the slabs is untested.", "warnings": ["Nothing tests how far the two crystals would react in time, or whether this interface could be grown. Other faces, endings or oxygen contents can give very different values."], "caution": "Some of these results are doubtful; see the notes after them.", "substrate": {"formula": "SnSe", "space_group": "Cmcm", "lattice_lengths_A": [4.255, 11.738, 4.228], "face": "(010)", "cells_in_the_ending": 1, "outer_planes_before_relaxing": "SnSe, SnSe at 2.8 Å", "on_the_relaxed_bare_face": "each element's outermost atom lies at a depth of 0.0 Å for Sn and 0.3 Å for Se", "hse06_gap_eV": 0.49, "r2scan_rvv10_gap_without_spin_orbit_coupling_eV": 0.32, "spin_orbit_coupling_included": true, "bare_ionisation_energy_eV": 4.43, "bare_electron_affinity_eV": 3.94}, "film": {"formula": "TaNi3", "space_group": "Pmmn", "lattice_lengths_A": [4.198, 5.043, 4.493], "face": "(001)", "cells_in_the_ending": 1, "outer_planes_before_relaxing": "Ni₂, TaNi at 0.8 Å, TaNi at 2.3 Å", "on_the_relaxed_bare_face": "each element's outermost atom lies at a depth of 0.0 Å for Ni and 0.8 Å for Ta", "note": "The lattice lengths are the unstrained crystal's, and the bare levels the strained film's.", "bare_work_function_eV": 4.88}, "fit": "4 cells of TaNi₃(001) on 5 of SnSe(010), with [100] along [100], in 90.0 Å² and 176 atoms; the film is strained by +4.8% and +1.4% in the plane and −2.3% along its normal", "values": {"electron_barrier_eV": -0.06, "hole_barrier_eV": 0.55, "work_of_separation_J_per_m2": 1.77, "shortest_distance_across_A": 2.4, "interface_dipole_eV": 1.0}, "standard_errors": {"electron_barrier_eV": 0.2, "hole_barrier_eV": 0.2, "interface_dipole_eV": 0.2}, "definitions": {"electron_barrier_eV": "The substrate's conduction edge less the Fermi level.", "hole_barrier_eV": "The Fermi level less the substrate's valence edge.", "work_of_separation_J_per_m2": "The energy to part the interface into two relaxed slabs, with the film still strained.", "shortest_distance_across_A": "The shortest distance between an atom of the substrate and one of the film.", "interface_dipole_eV": "How far joining raises the film's levels against the substrate's, from where a common vacuum level puts them.", "standard_errors": "Rough allowances for tied endings, a field in a slab, charge in r²SCAN's bands or a semimetal's gap on the k-mesh. They aren't statistical, and leave out the method's own error."}, "search": ["the learned potential PET-MAD, with D3's dispersion, relaxed 32 placings, and has a work of separation of 1.94 J/m² for this one", "SnSe ends, before relaxing and in one cell of its face, in SnSe, SnSe at 2.8 Å", "TaNi₃ ends, before relaxing and in one cell of its face, in Ni₂, TaNi at 0.8 Å, TaNi at 2.3 Å"], "other_endings": [], "bonding": "shortest distance across 2.40 Å (Ni–Sn, the film's atom first); contacts within 1.17 times their covalent radii and 0.7 Å of both atoms' shortest: Ni–Sn 10.0 per nm² at 2.40–2.69 Å, Ni–Se 8.9 per nm² at 2.43–2.61 Å, Ta–Sn 2.2 per nm² at 2.93 Å, Ta–Se 2.2 per nm² at 3.05 Å", "structure": {"cell_A": [[0.0, 4.255, 0.0], [-21.142, 0.0, 0.0], [0.0, 0.0, 48.0]], "symbols": "Sn Se Se Sn Sn Se Se Sn Sn Se Se Sn Sn Se Se Sn Sn Se Se Sn Sn Se Se Sn Sn Se Se Sn Sn Se Se Sn Sn Se Se Sn Sn Se Se Sn Sn Se Se Sn Sn Se Se Sn Sn Se Se Sn Sn Se Se Sn Sn Se Se Sn Sn Se Se Sn Sn Se Se Sn Sn Se Se Sn Sn Se Se Sn Sn Se Se Sn Ni Ni Ni Ta Ta Ni Ni Ni Ni Ni Ni Ta Ta Ni Ni Ni Ni Ni Ni Ta Ta Ni Ni Ni Ni Ni Ni Ta Ta Ni Ni Ni Ni Ni Ni Ta Ta Ni Ni Ni Ni Ni Ni Ta Ta Ni Ni Ni Ni Ni Ni Ta Ta Ni Ni Ni Ni Ni Ni Ta Ta Ni Ni Ni Ni Ni Ni Ta Ta Ni Ni Ni Ni Ni Ni Ta Ta Ni Ni Ni Ni Ni Ni Ta Ta Ni Ni Ni Ni Ni Ni Ta Ta Ni Ni Ni", "substrate_atoms": 80, "positions_from_the_learned_potential_A": [[-15.99, 4.09, 6.91], [-13.72, 2.06, 7.15], [-15.84, 4.18, 9.61], [-13.89, 1.94, 9.85], [-15.86, 2.13, 12.84], [-13.74, 0.0, 13.09], [-15.86, 2.13, 15.55], [-13.74, 0.0, 15.8], [-15.86, 0.0, 18.71], [-13.74, 2.13, 18.96], [-15.86, 0.0, 21.42], [-13.74, 2.13, 21.66], [-15.84, 2.67, 24.36], [-13.77, 0.24, 24.74], [-15.84, 2.37, 27.41], [-13.83, 0.41, 27.46], [-11.76, 4.09, 6.91], [-9.49, 2.06, 7.15], [-11.61, 4.18, 9.61], [-9.67, 1.94, 9.85], [-11.63, 2.13, 12.84], [-9.51, 0.0, 13.09], [-11.63, 2.13, 15.55], [-9.51, 0.0, 15.8], [-11.63, 0.0, 18.71], [-9.51, 2.13, 18.96], [-11.63, 0.0, 21.42], [-9.51, 2.13, 21.66], [-11.57, 2.75, 24.33], [-9.52, 0.29, 24.91], [-11.84, 2.33, 27.11], [-9.92, 0.51, 27.74], [-7.54, 4.09, 6.91], [-5.26, 2.06, 7.15], [-7.38, 4.18, 9.61], [-5.44, 1.94, 9.85], [-7.4, 2.13, 12.84], [-5.29, 0.0, 13.09], [-7.4, 2.13, 15.55], [-5.29, 0.0, 15.8], [-7.4, 0.0, 18.71], [-5.29, 2.13, 18.96], [-7.4, 0.0, 21.42], [-5.29, 2.13, 21.66], [-7.42, 2.74, 24.7], [-5.27, 0.28, 25.24], [-7.72, 2.25, 27.53], [-5.26, 0.44, 27.92], [-3.31, 4.09, 6.91], [-1.04, 2.06, 7.15], [-3.16, 4.18, 9.61], [-1.21, 1.94, 9.85], [-3.17, 2.13, 12.84], [-1.06, 0.0, 13.09], [-3.17, 2.13, 15.55], [-1.06, 0.0, 15.8], [-3.17, 0.0, 18.71], [-1.06, 2.13, 18.96], [-3.17, 0.0, 21.42], [-1.06, 2.13, 21.66], [-3.11, 2.73, 24.7], [-1.01, 0.28, 24.91], [-2.82, 2.25, 27.54], [-0.61, 0.51, 27.74], [-20.22, 4.09, 6.91], [-17.95, 2.06, 7.15], [-20.07, 4.18, 9.61], [-18.12, 1.94, 9.85], [-20.08, 2.13, 12.84], [-17.97, 0.0, 13.09], [-20.08, 2.13, 15.55], [-17.97, 0.0, 15.8], [-20.08, 0.0, 18.71], [-17.97, 2.13, 18.96], [-20.08, 0.0, 21.42], [-17.97, 2.13, 21.66], [-20.1, 2.74, 24.34], [-17.91, 0.24, 24.74], [-19.83, 2.32, 27.11], [-17.84, 0.41, 27.46], [-14.5, 0.92, 41.09], [-11.89, 0.92, 41.09], [-13.2, 3.05, 40.49], [-15.84, 3.05, 40.36], [-13.2, 0.93, 39.02], [-15.84, 0.92, 38.88], [-14.54, 3.05, 38.23], [-11.86, 3.05, 38.23], [-14.52, 0.93, 36.79], [-11.88, 0.92, 36.79], [-13.2, 3.05, 36.12], [-15.84, 3.05, 36.01], [-13.2, 0.93, 34.63], [-15.84, 0.92, 34.52], [-14.52, 3.06, 33.83], [-11.88, 3.05, 33.84], [-14.5, 0.94, 32.41], [-11.87, 0.92, 32.42], [-13.2, 3.06, 31.67], [-15.84, 3.08, 31.61], [-13.16, 0.92, 30.31], [-15.84, 0.94, 30.16], [-14.51, 3.05, 29.46], [-11.9, 3.04, 29.44], [-9.22, 0.92, 41.09], [-6.61, 0.92, 41.09], [-7.91, 3.05, 40.49], [-10.56, 3.05, 40.36], [-7.91, 0.93, 39.02], [-10.56, 0.92, 38.88], [-9.25, 3.05, 38.23], [-6.57, 3.05, 38.23], [-9.23, 0.93, 36.79], [-6.6, 0.92, 36.79], [-7.92, 3.05, 36.12], [-10.56, 3.05, 36.01], [-7.91, 0.93, 34.63], [-10.56, 0.92, 34.52], [-9.24, 3.05, 33.84], [-6.6, 3.05, 33.86], [-9.2, 0.92, 32.41], [-6.62, 0.92, 32.43], [-7.91, 3.04, 31.71], [-10.55, 3.04, 31.61], [-7.89, 0.92, 30.28], [-10.52, 0.92, 30.2], [-9.16, 3.04, 29.45], [-6.58, 3.07, 29.47], [-3.93, 0.92, 41.09], [-1.32, 0.92, 41.09], [-2.63, 3.05, 40.49], [-5.27, 3.05, 40.36], [-2.63, 0.93, 39.02], [-5.27, 0.92, 38.88], [-3.97, 3.05, 38.23], [-1.29, 3.05, 38.23], [-3.95, 0.93, 36.79], [-1.31, 0.92, 36.79], [-2.63, 3.05, 36.12], [-5.27, 3.05, 36.01], [-2.63, 0.93, 34.63], [-5.27, 0.92, 34.52], [-3.94, 3.05, 33.86], [-1.3, 3.05, 33.84], [-3.92, 0.92, 32.43], [-1.34, 0.92, 32.41], [-2.63, 3.04, 31.71], [-5.27, 3.05, 31.68], [-2.65, 0.92, 30.28], [-5.27, 0.94, 30.29], [-3.95, 3.06, 29.47], [-1.38, 3.04, 29.45], [-19.79, 0.92, 41.09], [-17.18, 0.92, 41.09], [-18.48, 3.05, 40.49], [-21.13, 3.05, 40.36], [-18.49, 0.93, 39.02], [-21.13, 0.92, 38.88], [-19.82, 3.05, 38.23], [-17.15, 3.05, 38.23], [-19.8, 0.93, 36.79], [-17.17, 0.92, 36.79], [-18.49, 3.05, 36.12], [-21.13, 3.05, 36.01], [-18.48, 0.93, 34.63], [-21.13, 0.92, 34.52], [-19.8, 3.05, 33.84], [-17.16, 3.06, 33.83], [-19.81, 0.92, 32.42], [-17.18, 0.94, 32.41], [-18.48, 3.05, 31.67], [-21.13, 3.04, 31.61], [-18.53, 0.92, 30.31], [-0.03, 0.91, 30.2], [-19.79, 3.04, 29.44], [-17.17, 3.05, 29.46]], "relaxed_positions_A": [[-15.99, 4.09, 6.91], [-13.72, 2.06, 7.15], [-15.84, 4.18, 9.61], [-13.89, 1.94, 9.85], [-15.86, 2.13, 12.84], [-13.74, 0.0, 13.09], [-15.86, 2.13, 15.55], [-13.74, 0.0, 15.8], [-15.86, 0.0, 18.71], [-13.74, 2.13, 18.96], [-15.86, 0.0, 21.42], [-13.74, 2.13, 21.66], [-15.84, 2.59, 24.41], [-13.78, 0.14, 24.84], [-15.84, 2.36, 27.33], [-13.85, 0.48, 27.57], [-11.76, 4.09, 6.91], [-9.49, 2.06, 7.15], [-11.61, 4.18, 9.61], [-9.67, 1.94, 9.85], [-11.63, 2.13, 12.84], [-9.51, 0.0, 13.09], [-11.63, 2.13, 15.55], [-9.51, 0.0, 15.8], [-11.63, 0.0, 18.71], [-9.51, 2.13, 18.96], [-11.63, 0.0, 21.42], [-9.51, 2.13, 21.66], [-11.57, 2.66, 24.34], [-9.52, 0.21, 24.88], [-11.8, 2.3, 27.08], [-9.94, 0.52, 27.79], [-7.54, 4.09, 6.91], [-5.26, 2.06, 7.15], [-7.38, 4.18, 9.61], [-5.44, 1.94, 9.85], [-7.4, 2.13, 12.84], [-5.29, 0.0, 13.09], [-7.4, 2.13, 15.55], [-5.29, 0.0, 15.8], [-7.4, 0.0, 18.71], [-5.29, 2.13, 18.96], [-7.4, 0.0, 21.42], [-5.29, 2.13, 21.66], [-7.44, 2.69, 24.71], [-5.27, 0.16, 25.31], [-7.74, 2.2, 27.57], [-5.27, 0.62, 28.0], [-3.31, 4.09, 6.91], [-1.04, 2.06, 7.15], [-3.16, 4.18, 9.61], [-1.21, 1.94, 9.85], [-3.17, 2.13, 12.84], [-1.06, 0.0, 13.09], [-3.17, 2.13, 15.55], [-1.06, 0.0, 15.8], [-3.17, 0.0, 18.71], [-1.06, 2.13, 18.96], [-3.17, 0.0, 21.42], [-1.06, 2.13, 21.66], [-3.11, 2.69, 24.71], [-1.03, 0.21, 24.88], [-2.8, 2.2, 27.57], [-0.6, 0.52, 27.79], [-20.22, 4.09, 6.91], [-17.95, 2.06, 7.15], [-20.07, 4.18, 9.61], [-18.12, 1.94, 9.85], [-20.08, 2.13, 12.84], [-17.97, 0.0, 13.09], [-20.08, 2.13, 15.55], [-17.97, 0.0, 15.8], [-20.08, 0.0, 18.71], [-17.97, 2.13, 18.96], [-20.08, 0.0, 21.42], [-17.97, 2.13, 21.66], [-20.12, 2.66, 24.34], [-17.91, 0.14, 24.84], [-19.88, 2.29, 27.08], [-17.84, 0.47, 27.57], [-14.5, 0.92, 41.14], [-11.89, 0.92, 41.14], [-13.2, 3.05, 40.54], [-15.84, 3.05, 40.41], [-13.2, 0.92, 39.06], [-15.84, 0.92, 38.93], [-14.54, 3.05, 38.28], [-11.86, 3.05, 38.28], [-14.52, 0.92, 36.83], [-11.88, 0.92, 36.83], [-13.2, 3.05, 36.16], [-15.84, 3.05, 36.06], [-13.2, 0.92, 34.67], [-15.84, 0.92, 34.57], [-14.52, 3.06, 33.87], [-11.88, 3.05, 33.88], [-14.52, 0.93, 32.45], [-11.85, 0.91, 32.46], [-13.2, 3.04, 31.74], [-15.84, 3.07, 31.64], [-13.17, 0.91, 30.38], [-15.84, 0.92, 30.21], [-14.52, 3.04, 29.47], [-11.85, 3.0, 29.45], [-9.22, 0.92, 41.14], [-6.61, 0.92, 41.14], [-7.91, 3.05, 40.54], [-10.56, 3.05, 40.41], [-7.91, 0.92, 39.06], [-10.56, 0.92, 38.93], [-9.25, 3.05, 38.28], [-6.57, 3.05, 38.28], [-9.23, 0.92, 36.83], [-6.6, 0.92, 36.83], [-7.91, 3.05, 36.16], [-10.56, 3.05, 36.06], [-7.91, 0.92, 34.67], [-10.56, 0.92, 34.57], [-9.24, 3.05, 33.88], [-6.61, 3.05, 33.9], [-9.22, 0.92, 32.45], [-6.61, 0.93, 32.47], [-7.91, 3.06, 31.76], [-10.55, 3.04, 31.64], [-7.88, 0.93, 30.34], [-10.53, 0.92, 30.23], [-9.15, 3.04, 29.49], [-6.54, 3.05, 29.5], [-3.93, 0.92, 41.14], [-1.32, 0.92, 41.14], [-2.63, 3.05, 40.54], [-5.27, 3.05, 40.41], [-2.63, 0.92, 39.06], [-5.27, 0.92, 38.93], [-3.97, 3.05, 38.28], [-1.29, 3.05, 38.28], [-3.95, 0.92, 36.83], [-1.31, 0.92, 36.83], [-2.63, 3.05, 36.16], [-5.27, 3.05, 36.06], [-2.63, 0.92, 34.67], [-5.27, 0.92, 34.57], [-3.93, 3.05, 33.9], [-1.3, 3.05, 33.88], [-3.93, 0.93, 32.47], [-1.32, 0.92, 32.45], [-2.63, 3.06, 31.76], [-5.27, 3.06, 31.72], [-2.66, 0.93, 30.34], [-5.27, 0.95, 30.37], [-4.0, 3.05, 29.5], [-1.39, 3.04, 29.49], [-19.79, 0.92, 41.14], [-17.18, 0.92, 41.14], [-18.48, 3.05, 40.54], [-21.13, 3.05, 40.41], [-18.48, 0.92, 39.06], [-21.13, 0.92, 38.93], [-19.82, 3.05, 38.28], [-17.14, 3.05, 38.28], [-19.8, 0.92, 36.83], [-17.17, 0.92, 36.83], [-18.49, 3.05, 36.16], [-21.13, 3.05, 36.06], [-18.48, 0.92, 34.67], [-21.13, 0.92, 34.57], [-19.81, 3.05, 33.88], [-17.16, 3.06, 33.87], [-19.83, 0.91, 32.46], [-17.16, 0.93, 32.45], [-18.48, 3.04, 31.74], [-21.13, 3.04, 31.64], [-18.52, 0.91, 30.38], [-0.01, 0.92, 30.23], [-19.83, 3.0, 29.45], [-17.16, 3.04, 29.47]], "largest_force_eV_per_A": 0.024}, "notes_on_the_results": {"warnings": ["The Fermi level has reached r²SCAN's own conduction band, whose carriers hold it back, so the barriers are less sure. The edges are read just behind the relaxed atoms.", "A negative barrier's size isn't reliable, since the edges were corrected after the charge had settled, and the k-mesh misses the band's extremum. It means that there is little or no barrier, and that the other is about the gap."]}, "run_times": ["structure search with the learned potential PET-MAD and D3 (176 atoms): 215 s on 16 vCPUs (AMD EPYC).", "r²SCAN+rVV10 potentials and edges of a bulk crystal in our DFT code (4 atoms): 6 s on 16 vCPUs (AMD EPYC).", "HSE06 band edges of a bulk crystal in our DFT code (4 atoms): 9 s on 16 vCPUs (AMD EPYC).", "r²SCAN+rVV10 relaxation of a slab in our DFT code, 3 runs (80 to 176 atoms): 209 to 1,529 s each on 16 vCPUs (AMD EPYC, Intel Xeon).", "r²SCAN+rVV10 single point of a slab in our DFT code (176 atoms): 301 s on 60 vCPUs (AMD EPYC).", "r²SCAN+rVV10 single point of a slab in our DFT code, 2 runs (80 to 96 atoms): 167 to 188 s each on 16 vCPUs (AMD EPYC, Intel Xeon)."]}